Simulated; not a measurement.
{"material": "F-43m ZnTe(110) on F-43m ZnS(110)", "family": "junctions of semiconductors and insulators", "design": {"substrate": "ZnS", "film": "ZnTe", "fit": 1}, "method": "One abrupt interface between two stoichiometric slabs in vacuum, at 0 K, with the film strained to the substrate. Indices are on the axes of each space group's standard setting. Each crystal was relaxed beforehand in r²SCAN+rVV10 in VASP. The learned potential PET-MAD ranked its faces and endings, and with D3 chose the arrangement, and but for magnetic metals and some other magnets set the film's thinning and inner displacements and each slab's far face, which DFT holds as they are. r²SCAN+rVV10 in our DFT code (PAW, 480 eV, dipole correction) relaxed up to 6 Å on each side of the interface, and the same atoms of each slab alone, for up to three pairs of endings. The values are those of the pair with the highest work of separation less the cost of its two cuts, which is the potential's less what the bare slabs gain in DFT. Band edges are those of the unstrained bulk crystals in HSE06, plus any spin–orbit shift from r²SCAN in VASP, lined up by the atoms' potentials in each slab's middle, and followed to the interface along any field there.", "check_against_measurements": {"summary": "The valence offsets were compared with published measurements on 103 pairs, whatever face was measured, and the conduction offsets on 40, many of them derived from measured gaps. They were 0.91 and 0.93 eV off (root mean square). Half of the valence offsets were within 0.38 eV, but 19 missed by over 1 eV, and the worst by 3.9 eV. Sorted afterwards, those with a face that is said to be made neutral by a partly filled plane, or with a warning of a field, did no better than predicting no change, and those with a gap of over 6 eV were about 1.2 eV off. The work and the dipole are unchecked. About a fifth of the library was added after this comparison: most of its magnets, ordered alloys and semimetals, every crystal of over 24 atoms, and those with Pr, Nd or a noble gas.", "properties": {"valence offset": {"bar": "missed, with a mean error in a change of 0.92 eV, against a bar of 0.35 and 1.76 for predicting no change", "least_change_taken_as_resolved": "0.95 eV"}, "conduction offset": {"bar": "missed, with a mean error in a change of 0.70 eV, against a bar of 0.35 and 1.42 for predicting no change", "least_change_taken_as_resolved": "0.95 eV"}}}, "known_limit": "Our DFT code often warns that a k-mesh, which is shifted off Γ, lacks the crystal's symmetry. For 107 bulk crystals with that warning, the HSE06 gaps were within 0.1 eV of VASP's. Its effect on the slabs is untested.", "warnings": ["Nothing tests how far the two crystals would react in time, or whether this interface could be grown. Other faces, endings or oxygen contents can give very different values."], "substrate": {"formula": "ZnS", "space_group": "F-43m", "lattice_lengths_A": [5.37, 5.37, 5.37], "face": "(110)", "cells_in_the_ending": 1, "outer_planes_before_relaxing": "ZnS, ZnS at 1.9 Å", "on_the_relaxed_bare_face": "each element's outermost atom lies at a depth of 0.0 Å for S and 0.6 Å for Zn", "hse06_gap_eV": 3.4, "r2scan_rvv10_gap_without_spin_orbit_coupling_eV": 2.7, "spin_orbit_coupling_included": true, "bare_ionisation_energy_eV": 6.79, "bare_electron_affinity_eV": 3.39}, "film": {"formula": "ZnTe", "space_group": "F-43m", "lattice_lengths_A": [6.085, 6.085, 6.085], "face": "(110)", "cells_in_the_ending": 1, "outer_planes_before_relaxing": "ZnTe, ZnTe at 2.2 Å", "on_the_relaxed_bare_face": "each element's outermost atom lies at a depth of 0.0 Å for Te and 0.7 Å for Zn", "note": "The lattice lengths are the unstrained crystal's, and the bare levels the strained film's.", "hse06_gap_eV": 2.03, "r2scan_rvv10_gap_without_spin_orbit_coupling_eV": 1.83, "spin_orbit_coupling_included": true, "bare_ionisation_energy_eV": 5.38, "bare_electron_affinity_eV": 3.35}, "fit": "3 cells of ZnTe(110) on 4 of ZnS(110), with [1-1-2] along [1-10], in 81.6 Å² and 134 atoms; the film is strained by +1.9% and +1.9% in the plane and −1.1% along its normal", "values": {"valence_offset_eV": 1.36, "conduction_offset_eV": -0.01, "work_of_separation_J_per_m2": 0.17, "shortest_distance_across_A": 3.57, "interface_dipole_eV": -0.06, "alignment": "between types I and II, as the two conduction edges are nearly level"}, "standard_errors": {}, "definitions": {"valence_offset_eV": "The film's valence edge less the substrate's.", "conduction_offset_eV": "The film's conduction edge less the substrate's.", "work_of_separation_J_per_m2": "The energy to part the interface into two relaxed slabs, with the film still strained.", "shortest_distance_across_A": "The shortest distance between an atom of the substrate and one of the film.", "interface_dipole_eV": "How far joining raises the film's levels against the substrate's, from where a common vacuum level puts them."}, "search": ["the learned potential PET-MAD, with D3's dispersion, relaxed 32 placings, and has a work of separation of 0.17 J/m² for this one", "ZnS ends, before relaxing and in one cell of its face, in ZnS, ZnS at 1.9 Å", "ZnTe ends, before relaxing and in one cell of its face, in ZnTe, ZnTe at 2.2 Å"], "other_endings": [], "bonding": "shortest distance across 3.57 Å (Te–S, the film's atom first); contacts within 1.17 times their covalent radii and 0.7 Å of both atoms' shortest: none", "structure": {"cell_A": [[7.595, 0.0, 0.0], [0.0, 10.741, 0.0], [0.0, 0.0, 51.2]], "symbols": "Zn S Zn S Zn S Zn S Zn S Zn S Zn S Zn S Zn S Zn S Zn S Zn S Zn S Zn S Zn S Zn S Zn S Zn S Zn S Zn S Zn S Zn S Zn S Zn S Zn S Zn S Zn S Zn S Zn S Zn S Zn S Zn S Zn S Zn S Zn S Zn S Zn S Zn S Zn S Zn S Zn Te Zn Te Zn Te Zn Te Zn Te Zn Te Zn Te Zn Te Zn Te Zn Te Zn Te Zn Te Zn Te Zn Te Zn Te Zn Te Zn Te Zn Te Zn Te Zn Te Zn Te Zn Te Zn Te Zn Te Zn Te Zn Te Zn Te", "substrate_atoms": 80, "positions_from_the_learned_potential_A": [[1.9, 3.07, 7.32], [3.8, 4.12, 6.75], [0.0, 10.74, 8.69], [1.9, 1.34, 8.79], [1.9, 2.7, 10.7], [0.0, 4.05, 10.65], [3.8, 5.37, 12.57], [1.9, 1.34, 12.57], [1.9, 2.69, 14.47], [3.8, 4.03, 14.47], [0.0, 0.0, 16.37], [1.9, 1.34, 16.37], [1.9, 2.69, 18.27], [0.0, 4.03, 18.27], [7.59, 0.0, 20.14], [1.89, 1.35, 20.18], [1.88, 2.65, 22.15], [0.01, 4.04, 22.04], [0.01, 0.36, 23.52], [1.89, 1.43, 24.11], [1.9, 8.44, 7.32], [3.8, 9.49, 6.75], [0.0, 5.37, 8.69], [1.9, 6.71, 8.79], [1.9, 8.07, 10.7], [0.0, 9.42, 10.65], [3.8, 10.74, 12.57], [1.9, 6.71, 12.57], [1.9, 8.06, 14.47], [3.8, 9.4, 14.47], [0.0, 5.37, 16.37], [1.9, 6.71, 16.37], [1.9, 8.06, 18.27], [0.0, 9.4, 18.27], [0.01, 5.39, 20.14], [1.9, 6.74, 20.2], [1.89, 8.06, 22.16], [7.58, 9.39, 22.05], [7.56, 5.73, 23.55], [1.87, 6.8, 24.1], [5.69, 3.07, 7.32], [7.59, 4.12, 6.75], [3.8, 10.74, 8.69], [5.7, 1.34, 8.79], [5.7, 2.7, 10.7], [3.8, 4.05, 10.65], [0.0, 5.37, 12.57], [5.7, 1.34, 12.57], [5.7, 2.69, 14.47], [0.0, 4.03, 14.47], [3.8, 0.0, 16.37], [5.7, 1.34, 16.37], [5.7, 2.69, 18.27], [3.8, 4.03, 18.27], [3.79, 0.0, 20.15], [5.69, 1.35, 20.17], [5.7, 2.69, 22.1], [3.78, 4.0, 22.02], [3.81, 0.38, 23.61], [5.73, 1.47, 24.05], [5.69, 8.44, 7.32], [7.59, 9.49, 6.75], [3.8, 5.37, 8.69], [5.7, 6.71, 8.79], [5.7, 8.07, 10.7], [3.8, 9.42, 10.65], [0.0, 10.74, 12.57], [5.7, 6.71, 12.57], [5.7, 8.06, 14.47], [0.0, 9.4, 14.47], [3.8, 5.37, 16.37], [5.7, 6.71, 16.37], [5.7, 8.06, 18.27], [3.8, 9.4, 18.27], [3.79, 5.38, 20.14], [5.69, 6.73, 20.17], [5.66, 8.04, 22.12], [3.79, 9.42, 22.08], [3.73, 5.71, 23.51], [5.63, 6.76, 24.03], [4.04, 3.15, 43.74], [1.8, 4.25, 44.45], [0.63, 3.43, 42.24], [5.72, 4.34, 42.16], [1.89, 7.0, 40.03], [1.91, 4.33, 40.06], [0.63, 3.43, 37.93], [5.71, 4.34, 37.93], [4.42, 3.43, 35.8], [1.92, 4.34, 35.8], [0.63, 3.43, 33.67], [5.71, 4.34, 33.67], [4.42, 3.43, 31.55], [1.91, 4.33, 31.53], [0.64, 3.46, 29.34], [5.71, 4.34, 29.4], [4.03, 3.13, 27.8], [1.8, 4.26, 27.11], [6.57, 10.31, 43.74], [4.33, 0.66, 44.45], [3.17, 10.59, 42.24], [0.66, 0.76, 42.16], [4.42, 3.42, 40.03], [4.44, 0.75, 40.06], [3.16, 10.59, 37.93], [0.65, 0.76, 37.93], [6.96, 10.59, 35.8], [4.45, 0.76, 35.8], [3.16, 10.59, 33.67], [0.65, 0.76, 33.67], [6.94, 10.58, 31.57], [4.44, 0.76, 31.55], [3.15, 10.57, 29.41], [0.66, 0.79, 29.47], [6.6, 10.35, 27.88], [4.31, 0.62, 27.22], [1.51, 6.73, 43.74], [6.86, 7.83, 44.45], [5.7, 7.01, 42.24], [3.19, 7.92, 42.16], [6.95, 10.58, 40.03], [6.97, 7.91, 40.06], [5.69, 7.01, 37.93], [3.18, 7.92, 37.93], [1.89, 7.01, 35.8], [6.98, 7.92, 35.8], [5.69, 7.01, 33.67], [3.18, 7.92, 33.67], [1.89, 6.99, 31.56], [6.98, 7.91, 31.55], [5.73, 7.02, 29.36], [3.21, 7.9, 29.45], [1.58, 6.77, 27.78], [6.92, 7.89, 27.2]], "relaxed_positions_A": [[1.9, 3.07, 7.32], [3.8, 4.12, 6.75], [0.0, 10.74, 8.69], [1.9, 1.34, 8.79], [1.9, 2.7, 10.7], [0.0, 4.05, 10.65], [3.8, 5.37, 12.57], [1.9, 1.34, 12.57], [1.9, 2.69, 14.47], [3.8, 4.03, 14.47], [0.0, 0.0, 16.37], [1.9, 1.34, 16.37], [1.9, 2.69, 18.27], [0.0, 4.03, 18.27], [7.59, 0.0, 20.14], [1.89, 1.35, 20.18], [1.88, 2.65, 22.15], [0.01, 4.04, 22.04], [0.01, 0.36, 23.52], [1.89, 1.43, 24.11], [1.9, 8.44, 7.32], [3.8, 9.49, 6.75], [0.0, 5.37, 8.69], [1.9, 6.71, 8.79], [1.9, 8.07, 10.7], [0.0, 9.42, 10.65], [3.8, 10.74, 12.57], [1.9, 6.71, 12.57], [1.9, 8.06, 14.47], [3.8, 9.4, 14.47], [0.0, 5.37, 16.37], [1.9, 6.71, 16.37], [1.9, 8.06, 18.27], [0.0, 9.4, 18.27], [0.01, 5.39, 20.14], [1.9, 6.74, 20.2], [1.89, 8.06, 22.16], [7.58, 9.39, 22.05], [7.56, 5.73, 23.55], [1.87, 6.8, 24.1], [5.69, 3.07, 7.32], [7.59, 4.12, 6.75], [3.8, 10.74, 8.69], [5.7, 1.34, 8.79], [5.7, 2.7, 10.7], [3.8, 4.05, 10.65], [0.0, 5.37, 12.57], [5.7, 1.34, 12.57], [5.7, 2.69, 14.47], [0.0, 4.03, 14.47], [3.8, 0.0, 16.37], [5.7, 1.34, 16.37], [5.7, 2.69, 18.27], [3.8, 4.03, 18.27], [3.79, 0.0, 20.15], [5.69, 1.35, 20.17], [5.7, 2.69, 22.1], [3.78, 4.0, 22.02], [3.81, 0.38, 23.61], [5.73, 1.47, 24.05], [5.69, 8.44, 7.32], [7.59, 9.49, 6.75], [3.8, 5.37, 8.69], [5.7, 6.71, 8.79], [5.7, 8.07, 10.7], [3.8, 9.42, 10.65], [0.0, 10.74, 12.57], [5.7, 6.71, 12.57], [5.7, 8.06, 14.47], [0.0, 9.4, 14.47], [3.8, 5.37, 16.37], [5.7, 6.71, 16.37], [5.7, 8.06, 18.27], [3.8, 9.4, 18.27], [3.79, 5.38, 20.14], [5.69, 6.73, 20.17], [5.66, 8.04, 22.12], [3.79, 9.42, 22.08], [3.73, 5.71, 23.51], [5.63, 6.76, 24.03], [4.04, 3.15, 43.74], [1.8, 4.25, 44.45], [0.63, 3.43, 42.24], [5.72, 4.34, 42.16], [1.89, 7.0, 40.03], [1.91, 4.33, 40.06], [0.63, 3.43, 37.93], [5.71, 4.34, 37.93], [4.42, 3.43, 35.8], [1.92, 4.34, 35.8], [0.63, 3.43, 33.67], [5.71, 4.34, 33.67], [4.42, 3.43, 31.55], [1.91, 4.33, 31.53], [0.64, 3.46, 29.34], [5.71, 4.34, 29.4], [4.03, 3.13, 27.8], [1.8, 4.26, 27.11], [6.57, 10.31, 43.74], [4.33, 0.66, 44.45], [3.17, 10.59, 42.24], [0.66, 0.76, 42.16], [4.42, 3.42, 40.03], [4.44, 0.75, 40.06], [3.16, 10.59, 37.93], [0.65, 0.76, 37.93], [6.96, 10.59, 35.8], [4.45, 0.76, 35.8], [3.16, 10.59, 33.67], [0.65, 0.76, 33.67], [6.94, 10.58, 31.57], [4.44, 0.76, 31.55], [3.15, 10.57, 29.41], [0.66, 0.79, 29.47], [6.6, 10.35, 27.88], [4.31, 0.62, 27.22], [1.51, 6.73, 43.74], [6.86, 7.83, 44.45], [5.7, 7.01, 42.24], [3.19, 7.92, 42.16], [6.95, 10.58, 40.03], [6.97, 7.91, 40.06], [5.69, 7.01, 37.93], [3.18, 7.92, 37.93], [1.89, 7.01, 35.8], [6.98, 7.92, 35.8], [5.69, 7.01, 33.67], [3.18, 7.92, 33.67], [1.89, 6.99, 31.56], [6.98, 7.91, 31.55], [5.73, 7.02, 29.36], [3.21, 7.9, 29.45], [1.58, 6.77, 27.78], [6.92, 7.89, 27.2]], "largest_force_eV_per_A": 0.062}, "run_times": ["structure search with the learned potential PET-MAD and D3 (134 atoms): 209 s on 16 vCPUs (Intel Xeon).", "r²SCAN+rVV10 potentials and edges of a bulk crystal in our DFT code, 2 runs (2 atoms): 4 s each on 16 vCPUs (AMD EPYC).", "HSE06 band edges of a bulk crystal in our DFT code, 2 runs (2 atoms): 9 to 26 s each on 16 vCPUs (Intel Xeon).", "r²SCAN+rVV10 relaxation of a slab in our DFT code, 3 runs (54 to 134 atoms): 24 to 97 s each on 16 vCPUs (AMD EPYC).", "r²SCAN+rVV10 single point of a slab in our DFT code, 3 runs (54 to 134 atoms): 46 to 184 s each on 16 vCPUs (AMD EPYC)."]}